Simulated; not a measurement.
{"material": "amorphous Si₇₄Y₂₁Ta₅ oxide", "family": "silicate, aluminate and oxynitride glasses", "design": {"Al": 0, "Mg": 0, "Sr": 0, "La": 0, "Y": 21, "Sc": 0, "Ta": 5, "Ti": 0, "nitrogen": 0}, "nominal_atomic_percent": {"Si": 25.34, "Y": 7.19, "Ta": 1.71, "O": 65.75}, "method": "One small cell of this glass, which a learned potential quenched from the melt. r²SCAN in the DFT code relaxed the atoms without spin, in a cell whose volume the potential had set, and HSE06 was run on the result. A gap lies between a cell's highest filled and lowest empty levels at Γ, so tail and defect states count. The formation energy is from the elements' crystals and O₂ and N₂ molecules, with no correction. The quench is many orders of magnitude faster than any real melt's, and the glass has no hydrogen or pores, so a deposited film may be denser or lighter. This composition may crystallise or unmix when it is really melted.", "check_against_measurements": "None of these values has been checked against measurements.", "atoms_in_the_cell": {"O": 52, "Si": 21, "Ta": 1, "Y": 5}, "shows_crystalline_order": false, "formation_energy_ev_per_atom": -3.052, "r2scan_gap_ev": 4.412, "hse06_gap_ev": 5.496, "relaxation": {"converged": true, "steps": 15, "energy_change_ev": -0.156, "largest_force_left_ev_per_angstrom": 0.036}, "structure_from_the_learned_potential": {"cubic_cell_side_angstrom": 10.512, "positions_angstrom": {"O": [[0.249, 0.176, 4.351], [3.993, 4.482, 7.522], [10.404, 8.516, 5.802], [1.452, 4.66, 1.488], [0.441, 0.195, 1.594], [4.267, 8.04, 3.412], [2.21, 9.559, 3.109], [5.951, 5.218, 4.892], [1.21, 9.185, 10.017], [2.659, 0.757, 0.214], [8.659, 1.752, 3.635], [4.912, 9.106, 8.879], [7.043, 8.17, 9.6], [2.95, 2.041, 7.483], [4.083, 10.41, 4.797], [8.24, 6.95, 3.882], [9.665, 3.466, 1.837], [0.38, 4.395, 3.963], [6.387, 1.203, 4.616], [8.42, 10.494, 8.67], [0.042, 0.263, 7.063], [7.986, 1.618, 0.971], [8.321, 4.721, 6.387], [10.273, 8.541, 2.99], [7.127, 3.598, 2.313], [9.134, 4.398, 8.914], [3.246, 4.845, 10.09], [4.776, 10.48, 1.925], [7.0, 7.508, 6.523], [8.401, 8.084, 1.304], [2.881, 6.895, 1.396], [7.786, 5.882, 0.119], [1.203, 6.486, 10.069], [9.941, 6.107, 2.16], [4.926, 6.478, 9.018], [0.223, 1.063, 9.551], [5.725, 3.967, 9.417], [4.532, 2.555, 5.517], [9.566, 7.717, 9.396], [5.21, 7.918, 0.845], [8.432, 10.319, 5.531], [3.964, 2.51, 1.979], [0.227, 4.069, 6.664], [2.567, 8.467, 5.512], [5.162, 1.225, 10.328], [4.963, 5.682, 2.335], [2.479, 3.95, 5.466], [7.551, 9.938, 3.008], [5.441, 0.457, 6.969], [1.187, 6.264, 5.603], [9.069, 2.274, 7.587], [1.313, 7.782, 7.819]], "Si": [[1.04, 4.667, 5.421], [9.164, 7.441, 2.626], [1.276, 7.746, 6.199], [2.23, 5.694, 0.512], [3.446, 3.263, 6.587], [0.649, 9.88, 2.985], [3.318, 9.107, 4.19], [1.093, 0.187, 0.106], [10.075, 10.099, 5.694], [5.396, 7.824, 9.732], [0.112, 4.665, 2.386], [0.687, 7.797, 9.32], [4.356, 7.115, 2.056], [8.363, 2.548, 2.256], [7.761, 0.485, 4.156], [4.116, 1.179, 1.122], [5.047, 0.989, 5.487], [8.292, 7.331, 10.345], [9.667, 0.922, 8.288], [9.316, 3.891, 7.426], [4.492, 4.887, 9.03]], "Ta": [[7.422, 6.096, 5.416]], "Y": [[7.604, 3.827, 10.325], [6.964, 9.429, 7.54], [3.943, 0.596, 8.689], [6.736, 10.244, 1.066], [5.194, 3.828, 3.266]]}}, "structure_relaxed_by_dft": {"cubic_cell_side_angstrom": 10.512, "positions_angstrom": {"O": [[0.194, 0.169, 4.337], [4.1, 4.464, 7.553], [10.308, 8.549, 5.851], [1.476, 4.622, 1.43], [0.348, 0.136, 1.585], [4.209, 8.061, 3.402], [2.193, 9.628, 3.071], [5.961, 5.261, 4.928], [1.218, 9.153, 10.03], [2.616, 0.733, 0.252], [8.618, 1.76, 3.654], [4.953, 9.077, 8.876], [7.077, 8.176, 9.639], [2.963, 2.073, 7.498], [3.995, 10.399, 4.85], [8.269, 6.928, 3.868], [9.656, 3.458, 1.834], [0.477, 4.375, 3.924], [6.309, 1.139, 4.567], [8.392, 10.483, 8.651], [10.489, 0.367, 7.027], [7.943, 1.669, 0.987], [8.382, 4.704, 6.328], [10.329, 8.471, 3.049], [7.125, 3.629, 2.412], [9.277, 4.633, 8.825], [3.338, 4.802, 10.114], [4.821, 0.041, 1.942], [7.062, 7.488, 6.531], [8.486, 8.071, 1.299], [2.881, 6.877, 1.366], [7.78, 5.881, 0.153], [1.276, 6.437, 9.981], [9.984, 6.074, 2.135], [5.0, 6.454, 9.071], [0.193, 1.021, 9.566], [5.841, 3.958, 9.443], [4.516, 2.555, 5.5], [9.597, 7.677, 9.405], [5.194, 7.967, 0.858], [8.37, 10.334, 5.528], [3.973, 2.555, 1.958], [0.249, 3.866, 6.585], [2.441, 8.417, 5.425], [5.066, 1.215, 10.271], [4.978, 5.735, 2.339], [2.553, 4.068, 5.515], [7.568, 9.938, 2.984], [5.405, 0.439, 6.965], [0.985, 6.231, 5.683], [8.995, 2.361, 7.825], [1.306, 7.838, 7.798]], "Si": [[1.048, 4.635, 5.418], [9.203, 7.399, 2.625], [1.174, 7.742, 6.185], [2.277, 5.658, 0.469], [3.488, 3.289, 6.612], [0.61, 9.866, 2.986], [3.259, 9.123, 4.174], [1.069, 0.155, 0.128], [10.008, 10.13, 5.688], [5.433, 7.813, 9.763], [0.152, 4.628, 2.354], [0.707, 7.77, 9.31], [4.337, 7.14, 2.049], [8.33, 2.578, 2.283], [7.72, 0.489, 4.134], [4.104, 1.216, 1.115], [5.004, 0.98, 5.491], [8.326, 7.307, 10.356], [9.629, 0.934, 8.313], [9.369, 3.932, 7.42], [4.594, 4.856, 9.065]], "Ta": [[7.458, 6.091, 5.407]], "Y": [[7.781, 3.841, 10.215], [6.919, 9.4, 7.548], [3.868, 0.541, 8.676], [6.735, 10.264, 1.049], [5.168, 3.866, 3.251]]}}, "run_times": ["a learned potential's quench at 7 K/ps in LAMMPS, 4 melts to a run, 4 runs (400 to 403 atoms): 3,571 to 4,142 s each on 4 vCPUs (AMD EPYC).", "a learned potential's quench of 6 small cells in LAMMPS (82 atoms): 215 s on 4 vCPUs (AMD EPYC).", "r²SCAN relaxation, 6 runs (79 to 82 atoms): 60 to 93 s each on 16 vCPUs (Intel Xeon).", "r²SCAN single point, 6 runs (79 to 82 atoms): 8 to 16 s each on 16 vCPUs (Intel Xeon).", "HSE06 single point, 6 runs (79 to 82 atoms): 21 to 43 s each on 16 vCPUs (Intel Xeon)."]}